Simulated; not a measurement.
{"what": "One Ar atom of 25 eV hits Si(100)-(2×1), with one OH and one H on each dimer, and every OH on the same side of the row, along the normal, as an ion from a plasma would", "aimed_at": "point 1 of an evenly scattered sequence", "series": "Other records change one of the energy, the projectile, the angle, the aim and the surface.", "method": "Born–Oppenheimer dynamics on r²SCAN forces from plane-wave PAW DFT in VASP, at a cutoff of 400 eV, with the PAW files Si_GW, H_GW, O_GW_new and Ar_GW, the Γ point, Gaussian smearing of 0.08 eV and no dipole correction. Our script moved the atoms by velocity Verlet, with a varying time step. The slab was relaxed in r²SCAN, to forces of 0.03 eV/Å, and starts at rest, with no thermal or zero-point motion. The Ar arrives as a neutral atom with 25 eV far from the surface, and stands for an ion that has been neutralised on its way in. The atoms at the slab's back are on weak springs, with friction and a mass of at least 16 daltons, so that they take up the shock as a deep solid would. Atoms over 6.1 Å to the side of the first contact have a weaker friction, which takes up what would have spread sideways, unless the projectile has touched them or they're off their sites. Spin-polarised states are tried as atoms come loose. They're also tried every 70 steps while a bond is broken. If a trial's state is lower, and the atom or group that gains the moment is loose, that gets the difference back as motion, having been pulled back by too high a state. Otherwise the difference is lost. Whatever comes clear of the slab is taken out of the cell, and its energy is corrected for the rest of its way by calculating it and the slab apart. The run ends 60 fs after the last atom had 1 eV or was on its way out, or at a limit of time or steps. It goes on for up to 510 fs after the hardest collision while a halogen, or a projectile heavier than He, is driven in and most of the energy is potential, since it may then rebound. If a bond has changed, an atom other than H is over 2 Å from its place, or the slab has gained or lost an atom, it's then relaxed with its back held, which is a sudden quench.", "surface": "The slab was cut from the bulk crystal, with 7 atomic layers and an H-capped back. The lowest 2 layers and their H are held. The best arrangements from annealing with the learned potential PET-MAD-S were at most 0.01 eV lower in DFT. For this impact it was repeated sideways, to 2 times the area and thickened by 2.7 Å of its crystal. The cell is Si₁₄₄O₈H₄₈, over 236 Å², and 13.7 Å thick. Here only 64 atoms count as its back, and the rest are free.", "known_errors": "This is one trajectory, and no yield or mean. The first collision changes smoothly with the aim and the energy, but what leaves and what damage stays can change wholly with a shift of a few tenths of an Å, as a real surface's vibrations would bring. The surface is undamaged, where one under a plasma is soon disordered. The electrons stay in their ground state, so an ion's neutralisation energy and any heating of the electrons are left out. Along the part of its path that lies no more than 1 Å outside the slab, Lindhard and Scharff's formula puts the projectile's loss to them at 2.1 eV (8% of its energy), which is only a rough guide for so slow an atom. The usual cells' sizes and frictions were tested with the learned potential NEP89 and a ZBL repulsion, on 780 impacts of Ar at 25 to 75 eV on 13 surfaces, against cells of about 800 to 1,500 atoms, which for the amorphous ones were wider but no deeper. The projectile's fate was the same in 97%, and the energy that it kept differed by a mean 0.4% of the impact's. Where either cell lost an atom off its top, both lost as many in about 70%. The counts of broken bonds differed by 28% of their mean. This sort of impact hasn't been checked against measurements.", "doubts": ["Some of these results are doubtful; see the notes after them."], "depths": "Depths count down from the host's top, which is the highest atom of its own elements in the slab at rest, outside any loose molecule, and are negative above that. Bonds are judged by distance.", "first_atoms_near_the_line_of_flight_in_r²SCAN": [{"atom": "H", "depth_Å": -1.4, "off_the_line_by_Å": 1.55, "bonded_to": "1 Si", "its_shortest_bond_Å": 1.5, "Bader_charge_e": -0.62}, {"atom": "Si", "depth_Å": 0.01, "off_the_line_by_Å": 1.87, "bonded_to": "3 Si and 1 H", "its_shortest_bond_Å": 1.5, "Bader_charge_e": 0.69}, {"atom": "Si", "depth_Å": 1.21, "off_the_line_by_Å": 0.95, "bonded_to": "4 Si", "its_shortest_bond_Å": 2.35}, {"atom": "Si", "depth_Å": 2.46, "off_the_line_by_Å": 1.44, "bonded_to": "4 Si", "its_shortest_bond_Å": 2.37}], "outcome_in_r²SCAN": "The Ar is reflected, and keeps 2.43 eV (9.7% of its energy). Nothing else leaves within 415 fs. No bond is left broken or new.", "the_trajectory_in_r²SCAN": {"fs": 415, "steps": 347, "the_projectile's_greatest_depth_Å": 1.18, "its_closest_approaches_Å": {"H": 1.98, "O": 2.71, "Si": 1.76}, "falls_to_a_lower_electronic_state": ["0.16 eV at 85 fs", "0.06 eV at 266 fs"], "what_came_clear": [{"what": "Ar", "through": "the top", "clear_after_fs": 325, "kinetic_energy_far_away_eV": 2.43, "degrees_from_the_normal": 27, "turned_by_degrees": 153, "cost_of_the_rest_of_its_way_when_taken_out_eV": 0.02}], "greatest_kinetic_energy_of_one_of_the_slab's_atoms_eV": {"Si": {"in_the_trajectory": 3.35, "from_a_head-on_collision_of_two_free_atoms": 24.24}, "O": {"in_the_trajectory": 0.59, "from_a_head-on_collision_of_two_free_atoms": 20.42}, "H": {"in_the_trajectory": 1.1, "from_a_head-on_collision_of_two_free_atoms": 2.4}}, "where_the_energy_is_at_the_end_eV": {"the_motion_of_all_that_left": 2.43, "the_motion_of_all_that_stayed": 8.07, "potential_energy": 9.91, "taken_up_by_friction": 4.92, "lost_in_changes_of_electronic_state": 0.27, "lost_by_the_total's_error": -0.59}, "some_steps": {"columns": ["fs", "the projectile's depth, Å", "its kinetic energy, eV", "its nearest atom, Å", "the slab's kinetic energy, eV", "the potential energy, eV"], "rows": [[1.2, -3.95, 25.01, "H 2.99", 0.0, -0.01], [7.1, -3.31, 24.93, "H 2.47", 0.0, 0.07], [13.0, -2.66, 24.53, "H 2.08", 0.03, 0.44], [19.0, -2.01, 23.59, "H 2.01", 0.32, 1.11], [25.0, -1.38, 22.24, "Si 2.42", 0.57, 2.22], [31.3, -0.75, 19.41, "Si 2.21", 0.48, 5.14], [39.0, -0.07, 14.2, "Si 1.79", 2.46, 8.37], [41.4, 0.11, 12.63, "Si 1.76", 3.59, 8.8], [87.7, 1.15, 2.02, "Si 2.35", 7.84, 15.04], [183.1, -0.08, 1.66, "H 2.17", 6.11, 16.31], [240.7, -1.68, 2.5, "H 2.89", 7.02, 13.83], [311.8, -3.83, 2.46, "H 3.06", 11.64, 8.11], [352.5, null, null, null, 8.91, 10.27], [392.7, null, null, null, 6.53, 11.95]]}}, "the_hardest_collision": {"about": "The step with the greatest force on the projectile, before anything had left. Its potential energy counts from the slab at rest and the projectile far away, and is a single point in each method on r²SCAN's structures. ", "fs": 41.4, "depth_Å": 0.11, "nearest_atom": "Si", "distance_Å": 1.76, "r²SCAN_force_eV_per_Å": 17.6, "the_projectile's_kinetic_energy_eV": 12.63, "potential_energy_eV": {"r²SCAN": 8.8, "r²SCAN+rVV10": 8.62, "PBEsol": 8.08, "RPBE": 9.23}, "the_methods'_spread": "1.15 eV, which is 5% of the impact's energy", "potential_energy_in_tests_eV": {"r²SCAN with a cutoff of 600 eV": 8.79}}, "starting_structure": {"about": "36 atoms at and beneath the first contact, relaxed in r²SCAN. All places are in Cartesian Å, with x and y from the aim, and z from the host's top. The line of flight crosses x = y = 0 at z = 4.03.", "cell": [[10.872, 10.872, 0.0], [-10.872, 10.872, 0.0], [0.0, 0.0, 27.7]], "r²SCAN_gap_on_these_k-points_eV": 1.26, "atoms": ["H 4.57 0.02 2.03", "H 1.87 -2.67 2.02", "H -3.57 2.77 2.01", "O 1.31 -3.30 1.53", "O 4.01 -0.60 1.53", "O -4.12 2.13 1.53", "O -1.42 4.84 1.53", "H -1.51 -0.33 1.40", "H 1.21 2.38 1.40", "H -4.23 -3.05 1.40", "Si -1.87 0.03 -0.01", "Si 0.85 2.75 -0.01", "Si -3.59 1.74 0.00", "Si 1.85 -3.70 0.00", "Si -0.88 4.45 0.00", "Si 4.56 -0.98 0.00", "Si -4.59 -2.69 -0.01", "Si -0.08 0.95 -1.21", "Si -2.79 -1.77 -1.21", "Si 2.64 3.67 -1.21", "Si 0.06 -4.63 -1.22", "Si -5.37 0.80 -1.22", "Si 5.50 0.80 -1.22", "Si 2.78 -1.92 -1.23", "Si -2.65 3.52 -1.23", "Si -1.36 -3.20 -2.45", "Si 4.07 2.24 -2.46", "Si 1.36 -0.48 -2.46", "Si -4.08 -0.49 -2.71", "Si 1.36 4.95 -2.71", "Si -1.36 2.23 -2.71", "Si 0.00 -1.84 -3.85", "Si 2.72 0.88 -3.85", "Si -2.73 0.88 -4.03", "Si -0.01 3.60 -4.03", "Si -1.34 -0.51 -5.30"]}, "notes_on_the_results": {"doubts": ["The total energy rose by up to 0.59 eV (2% of the impact's energy)."]}, "run_times": ["r²SCAN relaxation in VASP (200 atoms): 1,423 s on 32 vCPUs (AMD EPYC).", "single points of a free atom or molecule in VASP, in several spin states (r²SCAN), 2 runs (1 atoms): 32 to 34 s each on 16 vCPUs (AMD EPYC, Intel Xeon).", "a leg of a r²SCAN trajectory in VASP, 7 runs (201 atoms): 6,930 to 7,522 s each on 32 vCPUs (AMD EPYC).", "single points in VASP (r²SCAN, r²SCAN+rVV10, PBEsol, RPBE), 2 runs (200 to 201 atoms): 605 to 930 s each on 32 vCPUs (AMD EPYC, Intel Xeon).", "single points of a free atom or molecule in VASP, in several spin states (r²SCAN, r²SCAN+rVV10, PBEsol, RPBE) (1 atoms): 54 s on 16 vCPUs (AMD EPYC).", "r²SCAN single point in VASP, with Bader's charges by critic2 (200 atoms): 351 s on 32 vCPUs (AMD EPYC).", "single point in VASP (r²SCAN), 2 runs (200 to 201 atoms): 615 to 679 s each on 32 vCPUs (AMD EPYC)."]}